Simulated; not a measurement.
{"subject": "a clean grain boundary", "material": "CoSi2 (fluorite)", "boundary": "Σ3 (111)[1-10] symmetric tilt boundary", "method": "Plane-wave PAW DFT in our DFT code, at 0 K, without vibrations or spin–orbit coupling. The cell is a periodic bicrystal of 30 atoms, with two equivalent boundaries about 15 Å apart. r²SCAN relaxed its atoms (to 0.01 eV/Å, from a shaken start in place of the program's test for saddles) and its third vector, with the other two held at r²SCAN's bulk lattice. The boundary's energy is the bicrystal's excess over the perfect crystal, on the same k-points in the plane. The work of separation is the energy to part one boundary into two faces in the same repeat, so it has no plastic work and no larger reconstruction. The faces are as the cut leaves them, and may keep part of the boundary. r²SCAN relaxed the faces on a coarser mesh, and their energy is on the bicrystal's. The values in PBEsol and RPBE are single points on r²SCAN's structures, scaled evenly to each method's own bulk volume. The bicrystal's mesh has 288 k-points, a Gaussian smearing of 0.15 eV is extrapolated to none, and the smooth cutoff's middle is 510 eV in r²SCAN, 450 eV in PBEsol and 450 eV in RPBE. The search for lower electronic states was on for these energies.", "search": "Potentials only proposed the structures. 6,188 trials, many with annealing, varied the grains' slide and the boundary's number of atoms, in repeats of up to 8 coincidence cells, at the crystal's own composition. Most ran on the learned potential NEP89, and the learned potential PET-MAD ranked the best. The first two searches, which were independent, did not end on the same energy. r²SCAN relaxed 7 candidates, and this is the lowest that ended soundly, or the simplest within 0.003 J/m² plus 0.7% of it. The cut is the weakest that the potential found among 10 flat and wavy ones, with the two weakest compared in r²SCAN.", "lab_check": "Our energies of conducting compounds' boundaries have no lab check, as we found no usable measurement.", "our_tests": "These are of samples from all our crystals. Of 62 boundaries searched again, about three times as long and from other seeds, 4 fell by 3 to 5% in energy and no other by over 1%. In 30, grains 1.7 times as thick changed the energy by 1.3% on average (at most 6.5%), and the excess volume by 0.03 Å (10% of its mean). Relaxing 13 again, with no symmetry and the program's own tolerances and test for saddles, left 12 within 0.5%, while one grain of the other transformed. On six, VASP's r²SCAN was within 3% of our DFT code's in the work of separation, and in the energy within 4%, or 0.003 J/m² for a twin of 0.02.", "doubts": ["Its work of separation is an upper bound, as a larger repeat or a further search may find a weaker cut.", "Some of these results are doubtful; see the notes after them."], "geometry": {"relation": "The upper grain is the lower one turned by 180° about the boundary's normal.", "disorientation_deg": 60.0, "lower_grain's_directions": {"x": "[1-10]", "y": "[11-2]"}, "r²SCAN_lattice_constants_A": [5.316, 5.316, 5.316], "in_series": ["symmetric tilt about [1-10], at 109.5° (the tilt angle, which is 0° on (001))", "symmetric tilt about [11-2], at 180.0° (the tilt angle, which is 0° on (1-10))", "twist on (111), at 60.0° (the twist angle)", "the misorientation of the (111) twin, on other planes through [1-10], at 0.0° (the plane's inclination to (111))"]}, "boundary_energy_J_m2": {"r²SCAN": 0.92, "PBEsol": 0.805, "RPBE": 0.838}, "r²SCAN_form": {"about": "A bond joins unlike atoms within 2.88 Å, so any between like atoms go uncounted. An atom is disturbed if its nearest shells, of twelve or more atoms, lie, as a root mean square, over a tenth of the shortest bond from their places in either grain. A hole's radius is the distance from its middle to the nearest nucleus. Counts are for one boundary.", "excess_volume_A3_per_A2": -0.1, "repeat_in_coincidence_cells": 1, "repeat's_area_A2": 12.2, "the_boundary's_plane_is": "no mirror or glide plane", "disturbed_atoms_per_nm2": 65.4, "net_bonds_missing_per_nm2": 0.0, "bonds_cut_in_separation_per_nm2": 8.2, "shortest_distances_A": {"bicrystal": {"Co–Co": 2.62, "Co–Si": 2.15, "Si–Si": 2.58}, "bulk": {"Co–Co": 3.76, "Co–Si": 2.3, "Si–Si": 2.66}}, "roomiest_hole's_radius_A": {"bicrystal": 2.29, "bulk": 2.3}}, "r²SCAN_sites": {"about": "The 10 most disturbed of the boundary's unlike sites, and then the bulk's.", "columns": ["element", "height_over_the_boundary_A", "in_each_repeat", "bonds", "shortest_bond_A", "mean_bond_A", "voronoi_volume_A3", "bader_charge_e"], "rows": [["Si", 1.12, 1, 2, 2.15, 2.16, 15.6, 0.3], ["Si", 2.58, 1, 3, 2.28, 2.28, 14.0, 0.47], ["Si", -0.29, 1, 3, 2.3, 2.3, 14.1, 0.41], ["Co", -5.67, 1, 8, 2.28, 2.33, 10.2, -0.94], ["Co", -4.21, 1, 8, 2.3, 2.33, 10.2, -0.89], ["Co", 3.27, 1, 8, 2.15, 2.3, 10.5, -1.14], ["Co", -1.04, 1, 8, 2.17, 2.29, 10.4, -1.11], ["Si", -4.98, 1, 6, 2.28, 2.29, 11.5, 0.65], ["Si", -3.3, 1, 5, 2.26, 2.34, 12.8, 0.59], ["Si", -6.61, 1, 5, 2.22, 2.34, 12.8, 0.57], ["Co", "bulk", null, 8, 2.3, 2.3, 10.6, -1.16], ["Si", "bulk", null, 4, 2.3, 2.3, 13.5, 0.58]]}, "r²SCAN_other_forms": [{"repeat_in_coincidence_cells": 3, "boundary_energy_J_m2": 1.047, "excess_volume_A3_per_A2": 0.3}, {"repeat_in_coincidence_cells": 3, "boundary_energy_J_m2": 1.084, "excess_volume_A3_per_A2": 0.31}], "r²SCAN_structure": {"about": "The relaxed bicrystal, in Cartesian Å. One boundary lies at z = 15.25, and the other at about 0.", "cell": [[3.759, 0.0, 0.0], [1.879, 3.255, 0.0], [0.0, 0.0, 30.493]], "atoms": ["Si 2.82 2.71 1.12", "Si 2.82 0.54 2.58", "Co 2.82 2.71 3.27", "Si 0.94 1.63 4.16", "Si 2.82 2.71 5.63", "Co 0.94 1.63 6.42", "Si 2.82 0.54 7.20", "Si 0.94 1.63 8.64", "Co 2.82 0.54 9.58", "Si 2.82 2.71 10.27", "Co 0.94 1.63 11.04", "Si 2.82 0.54 11.94", "Si 0.94 1.63 13.34", "Co 2.82 0.54 14.20", "Si 2.82 2.71 14.95", "Si 2.82 0.54 16.37", "Si 2.82 2.71 17.82", "Co 2.82 0.54 18.52", "Si 0.94 1.63 19.40", "Si 2.82 0.54 20.88", "Co 0.94 1.63 21.67", "Si 2.82 2.71 22.45", "Si 0.94 1.63 23.89", "Co 2.82 2.71 24.83", "Si 2.82 0.54 25.51", "Co 0.94 1.63 26.28", "Si 2.82 2.71 27.19", "Si 0.94 1.63 28.59", "Co 2.82 2.71 29.45", "Si 2.82 0.54 30.20"]}, "notes_on_the_results": {"doubts": ["So one of another composition may be lower.", "Few or none of the search's random starts led straight to this form, so a lower one may well exist.", "Its disturbed atoms lie in separate layers, so the cell has a further fault beside the named boundary, and the values are those of both together."]}, "run_times": ["search for the boundary's low forms, on the learned potential NEP89 (in LAMMPS) and the learned potential PET-MAD, 5 runs: 1,235 to 1,594 s each on 16 vCPUs (AMD EPYC).", "r²SCAN relaxation of the bulk, in our DFT code (3 atoms): 19 s on 16 vCPUs (AMD EPYC).", "r²SCAN relaxation of one form of the boundary, with single points of it and of the perfect crystal, in our DFT code, 3 runs (48 to 78 atoms): 95 to 151 s each on 16 vCPUs (AMD EPYC).", "r²SCAN relaxation of one form of the boundary, with single points of it and of the perfect crystal, in our DFT code (156 atoms): 226 s on 32 vCPUs (AMD EPYC).", "r²SCAN relaxation of one form of the boundary, with single points of it and of the perfect crystal, in our DFT code, 3 runs (24 to 30 atoms): 53 to 91 s each on 8 vCPUs (AMD EPYC).", "choice of the supercell (210 atoms): 3 s on 16 vCPUs (AMD EPYC).", "r²SCAN relaxation of the boundary's supercell, in our DFT code, 2 runs (210 atoms): 27 to 113 s each on 16 vCPUs (AMD EPYC).", "search for the weakest cut, on the learned potential PET-MAD (30 atoms): 44 s on 16 vCPUs (AMD EPYC).", "r²SCAN relaxation and single point of the cleaved cell, in our DFT code, 2 runs (30 atoms): 110 to 188 s each on 16 vCPUs (AMD EPYC).", "r²SCAN single points of the bicrystal and the perfect crystal, in our DFT code, 3 runs (15 to 78 atoms): 154 to 1,527 s each on 16 vCPUs (AMD EPYC).", "PBEsol relaxation of the bulk, in our DFT code (3 atoms): 15 s on 16 vCPUs (AMD EPYC).", "PBEsol single points of the bicrystal and the perfect crystal, in our DFT code (30 atoms): 64 s on 8 vCPUs (AMD EPYC).", "PBEsol single point of the cleaved cell, in our DFT code (30 atoms): 110 s on 16 vCPUs (AMD EPYC).", "RPBE relaxation of the bulk, in our DFT code (3 atoms): 15 s on 16 vCPUs (AMD EPYC).", "RPBE single points of the bicrystal and the perfect crystal, in our DFT code (30 atoms): 99 s on 8 vCPUs (AMD EPYC).", "RPBE single point of the cleaved cell, in our DFT code (30 atoms): 72 s on 16 vCPUs (AMD EPYC)."]}